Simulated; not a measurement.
{"property": "how strain changes a point defect's energies", "host": "zinc-blende GaP", "formula": "GaP", "defect": "O on a site of P paired with Si on a site of Ga", "symbol": "O_P–Si_Ga", "method": "Plane-wave PAW DFT, in a supercell of 256 sites with one k-point away from Γ, Gaussian smearing of 0.01 eV and no symmetry, at 0 K and without vibrations, dispersion or spin–orbit coupling. Each charge starts from its own lowest site, structure and spin, which a search of many sites, rebonded shapes and random moves had found in r²SCAN and HSE06, without strain and with an older build. Other low shapes or spins were tried again here, and any that came lower was taken. HSE06 relaxed the atoms to 0.005 eV/Å without strain, and to 0.01 at each strain of the series. DD-r²SCAN and r²SCAN each moved the atoms again, without strain. Each method has its own lattice and elastic constants, and its cutoff's middle is 510 eV in HSE06, 570 eV in DD-r²SCAN and 570 eV in r²SCAN. DD-r²SCAN is a dielectric-dependent global hybrid on r²SCAN, whose 10.7% of exact exchange is the inverse of r²SCAN's optical permittivity. G₀W₀ gives only the slope of the host's gap, on r²SCAN's orbitals and lattice and among 6×6×6 k-points. Each relaxed cell was searched for lower electronic states. A strained one starts from the unstrained structure and magnetic order, so another form may come lower under strain. Dipoles come from the stress less the perfect supercell's, averaged over the defect's own symmetry. Charged formation energies have Kumagai and Oba's correction, with r²SCAN's static permittivity and its slope in the strain. Their dipoles take the band edge's own slope, in place of the program's estimated offset.", "known_error": "Against measurements, and as a share of their mean size, HSE06 missed the volumes of 12 dopants in Si, Ge, GaAs and diamond by 20% on average, the pressure shifts of 16 levels in Si, Ge, GaAs and InP by 19%, and the traceless dipoles of 6 defects in Si and diamond by 26%, with every clear sign right. Most of those levels' shifts are largely the band's own. No other host was checked, and so no oxide or nitride.", "definitions": "Strain and stress are positive in tension. The conventional cell's a lies along x and its b in the plane of x and y, and tensors are listed as xx, yy, zz, yz, xz and xy. The elastic dipole is minus the formation energy's slope in the strain, with the atoms' chemical potentials fixed. The relaxation volume is that energy's slope in the pressure, where 1 Å³ is 6.24 meV/GPa. It's the crystal's change of volume at a fixed number of sites. An atom's listed neighbours are only its nearest, and may leave out bonds that are over about a tenth longer. A charged defect's values depend on where its electrons go, and have the Fermi level tied to the valence band's top unless they name the conduction band. Where a strain splits either edge, dipoles and slopes take its mean, while the series takes the highest valence state and the lowest conduction one. Under biaxial strain the crystal is a film on the named plane with a free face, and under uniaxial stress a bar along the named direction with free sides, both by linear elasticity. Slopes are for the printed orientation under each equivalent plane or direction. The series takes at each sign the one that lowers the energy most, as if the defect could turn. Each charge is oriented and turned by itself, so the difference of two charges' printed slopes needn't be a level's.", "notes": ["At the charge +2: In the search this pair lay above its separated parts at every Fermi level, so it isn't bound, and would last only while they can't move.", "By the search it can also take the charge -2, at which it wasn't strained."], "host_crystal": {"space_group": "F-43m", "a_b_c_Å": {"HSE06": [5.465, 5.465, 5.465], "DD-r²SCAN": [5.444, 5.444, 5.444], "r²SCAN": [5.452, 5.452, 5.452]}, "volume_per_atom_Å3": {"HSE06": 20.4, "DD-r²SCAN": 20.17, "r²SCAN": 20.26}, "bulk_modulus_GPa": {"HSE06": 88, "DD-r²SCAN": 91, "r²SCAN": 88}, "elastic_constants_in_HSE06_GPa": {"C11": 142, "C12": 61, "C44": 72}, "band_gap_eV": {"HSE06": 2.27, "DD-r²SCAN": 2.35, "r²SCAN": 1.85}, "gap_under_pressure_meV_per_GPa": {"HSE06": -19.7, "DD-r²SCAN": -18.0, "r²SCAN": -19.1, "G₀W₀": -13.3}, "dipole_to_add_per_unit_charge_for_the_conduction_band_in_HSE06_eV": [-1.7, -1.7, -1.7, 0.0, 0.0, 0.0]}, "states": [{"charge": 2, "net_spin_μB": 0, "structure_in_HSE06": {"point_group_within_0.04_Å": "m", "in_words": "One Si has 1 O at 1.64 Å and 3 P at 2.29 to 2.36 Å, and lies 0.26 Å from a site of Ga, which in the perfect crystal has 4 neighbours at a mean 2.37 Å. One O has 1 Si at 1.64 Å and 1 Ga at 1.99 Å, and lies 0.73 Å from a site of P, which in the perfect crystal has 4 neighbours at a mean 2.37 Å. The host's other largest moves are Ga by 0.45 Å and Ga by 0.44 Å.", "nearest_atoms_Å": ["O 0.52 0.36 -0.52", "Si -0.52 -0.36 0.52", "Ga 1.83 -0.36 -1.83", "P -2.01 -1.66 -0.63", "P 0.63 -1.66 2.01", "P -1.90 0.97 1.90", "Ga -0.96 2.69 -2.29", "Ga 2.29 2.69 0.96"]}, "Bader_charges_and_volumes_in_HSE06": "Si +2.43 e and 7.6 Å³; O -1.55 e and 19.5 Å³; the perfect host's Ga +0.97 e and 14.6 Å³; the perfect host's P -0.97 e and 26.2 Å³", "elastic_dipole_eV": {"HSE06": [-3.0, 2.0, -3.0, -1.2, 4.7, 1.2], "DD-r²SCAN": [-3.2, 1.6, -3.2, -1.2, 4.6, 1.2], "r²SCAN": [-3.0, 1.7, -3.0, -1.1, 4.4, 1.1]}, "relaxation_volume_Å3": {"HSE06": -2.4, "DD-r²SCAN": -2.8, "r²SCAN": -2.6}, "relaxation_volume_with_the_Fermi_level_at_the_conduction_band_Å3": {"HSE06": -8.7, "DD-r²SCAN": -8.6, "r²SCAN": -8.7}, "slopes_of_the_formation_energy": {"meV_per_%_of_biaxial_strain": {"(0 0 1), (1 0 0)": {"HSE06": -16, "DD-r²SCAN": -12, "r²SCAN": -12}, "(0 1 0)": {"HSE06": 77, "DD-r²SCAN": 78, "r²SCAN": 73}}, "meV_per_%_of_strain_under_uniaxial_stress": {"[1 1 0], [0 1 -1]": {"HSE06": -20, "DD-r²SCAN": -17, "r²SCAN": -17}, "[1 -1 0], [0 1 1]": {"HSE06": 4, "DD-r²SCAN": 6, "r²SCAN": 5}, "[1 0 -1]": {"HSE06": 86, "DD-r²SCAN": 85, "r²SCAN": 81}, "[1 0 1]": {"HSE06": -11, "DD-r²SCAN": -9, "r²SCAN": -9}}}}, {"charge": 0, "net_spin_μB": 0, "structure_in_HSE06": {"point_group_within_0.04_Å": "m", "in_words": "One Si has 1 O at 1.61 Å and 3 P at 2.26 to 2.38 Å, and lies 0.31 Å from a site of Ga, which in the perfect crystal has 4 neighbours at a mean 2.37 Å. One O lies between the sites, with 1 Si at 1.61 Å and 1 Ga at 1.95 Å. A site of P, which in the perfect crystal has 4 neighbours at a mean 2.37 Å, is empty, with 2 Ga at 2.03 Å, 1 Ga at 2.28 Å and 1 Si at 2.34 Å from its middle. The host's other largest moves are Ga by 0.56 Å, Ga by 0.56 Å, P by 0.31 Å and P by 0.31 Å.", "nearest_atoms_Å": ["Si -0.71 0.76 -0.76", "O -0.17 -0.31 0.31", "Ga -0.65 -1.64 1.64", "Ga 2.37 0.51 1.45", "Ga 2.37 -1.45 -0.51", "P -1.92 2.27 0.41", "P -1.92 -0.41 -2.27", "P 0.76 2.08 -2.08", "P 0.97 -2.98 -2.07", "P 0.97 2.07 2.98"]}, "Bader_charges_and_volumes_in_HSE06": "Si +2.45 e and 7.4 Å³; O -1.57 e and 16.1 Å³", "elastic_dipole_eV": {"HSE06": [0.1, -14.5, -14.5, -2.0, 2.1, -2.1], "DD-r²SCAN": [0.4, -14.6, -14.6, -2.2, 2.0, -2.0], "r²SCAN": [0.4, -14.0, -14.0, -2.1, 2.0, -2.0]}, "relaxation_volume_Å3": {"HSE06": -17.5, "DD-r²SCAN": -16.9, "r²SCAN": -16.8}, "slopes_of_the_formation_energy": {"meV_per_%_of_biaxial_strain": {"(0 0 1), (0 1 0)": {"HSE06": 19, "DD-r²SCAN": 17, "r²SCAN": 17}, "(1 0 0)": {"HSE06": 291, "DD-r²SCAN": 296, "r²SCAN": 284}}, "meV_per_%_of_strain_under_uniaxial_stress": {"[1 1 0], [1 0 -1]": {"HSE06": 31, "DD-r²SCAN": 29, "r²SCAN": 29}, "[1 -1 0], [1 0 1]": {"HSE06": -12, "DD-r²SCAN": -13, "r²SCAN": -12}, "[0 1 1]": {"HSE06": 163, "DD-r²SCAN": 167, "r²SCAN": 161}, "[0 1 -1]": {"HSE06": 121, "DD-r²SCAN": 123, "r²SCAN": 118}}}}], "levels": [{"transition": "(+2/0)", "above_the_valence_band_eV": {"HSE06": 0.93, "DD-r²SCAN": 0.89, "r²SCAN": 0.6}, "growth_of_its_distance_from_the_valence_band_meV_per_GPa": {"HSE06": -47, "DD-r²SCAN": -44, "r²SCAN": -44}, "growth_of_its_distance_from_the_conduction_band_meV_per_GPa": {"HSE06": 28, "DD-r²SCAN": 26, "r²SCAN": 25}}], "agreement_of_the_methods": "Each of the defect's volumes and slopes has 3 methods. Of the 16 that aren't close to zero, they agree on every sign, and their range is a median 7% of the largest size. They agree on the order of the charges' volumes.", "series_in_HSE06": {"hydrostatic_pressure": {"volume_change_%": [-1.5, 0.0, 1.5], "pressure_GPa": [1.36, 0.0, -1.27], "band_gap_eV": [2.246, 2.271, 2.295], "charge_+2": {"change_in_formation_energy_meV": [-24, 0, 15], "the_same_at_the_conduction_band_meV": [-75, 0, 62], "mean_distance_from_Si_to_its_1_nearest_O_Å": [1.638, 1.636, 1.634], "mean_distance_from_O_to_its_1_nearest_Si_Å": [1.638, 1.636, 1.634]}, "charge_0": {"change_in_formation_energy_meV": [-150, 0, 138], "mean_distance_from_Si_to_its_1_nearest_O_Å": [1.612, 1.613, 1.614], "mean_distance_from_O_to_its_1_nearest_Si_Å": [1.612, 1.613, 1.614]}, "(+2/0)_above_the_valence_band_eV": [0.865, 0.928, 0.99]}, "biaxial_strain_on_(0 0 1)_unless_another_is_named": {"strain_%": [-2.0, -1.0, 0.0, 1.0, 2.0], "stress_GPa": [-3.21, -1.55, 0.0, 1.46, 2.82], "volume_change_per_unit_strain": 1.14, "band_gap_eV": [2.047, 2.16, 2.271, 2.114, 1.96], "rise_of_the_valence_top_beyond_its_mean_slope_meV": [82, 39, 0, 71, 138], "what_spin–orbit_coupling_would_add_to_that_rise_meV": [-1, -1, 0, -19, -24], "charge_+2": {"plane": ["(0 1 0)", "(0 1 0)", null, "(0 0 1)", "(0 0 1)"], "change_in_formation_energy_meV": [-20, -6, 0, 116, 208], "the_same_at_the_conduction_band_meV": [-469, -228, 0, -199, -415], "mean_distance_from_Si_to_its_1_nearest_O_Å": [1.634, 1.635, 1.636, 1.633, 1.631], "mean_distance_from_O_to_its_1_nearest_Si_Å": [1.634, 1.635, 1.636, 1.633, 1.631]}, "charge_0": {"plane": ["(1 0 0)", "(1 0 0)", null, "(0 0 1)", "(0 0 1)"], "change_in_formation_energy_meV": [-625, -302, 0, 15, 24], "mean_distance_from_Si_to_its_1_nearest_O_Å": [1.609, 1.611, 1.613, 1.613, 1.613], "mean_distance_from_O_to_its_1_nearest_Si_Å": [1.609, 1.611, 1.613, 1.613, 1.613]}, "(+2/0)_above_the_valence_band_eV": [0.626, 0.78, 0.928, 0.878, 0.836]}, "uniaxial_stress_along_[1 1 0]_unless_another_is_named": {"strain_%": [-1.0, 0.0, 1.0], "stress_GPa": [-1.5, 0.0, 1.44], "volume_change_per_unit_strain": 0.56, "band_gap_eV": [2.176, 2.271, 2.184], "rise_of_the_valence_top_beyond_its_mean_slope_meV": [60, 0, 34], "what_spin–orbit_coupling_would_add_to_that_rise_meV": [-17, 0, -6], "charge_+2": {"direction": ["[1 0 -1]", null, "[1 1 0]"], "change_in_formation_energy_meV": [34, 0, 42], "the_same_at_the_conduction_band_meV": [-157, 0, -133], "mean_distance_from_Si_to_its_1_nearest_O_Å": [1.634, 1.636, 1.634], "mean_distance_from_O_to_its_1_nearest_Si_Å": [1.634, 1.636, 1.634]}, "charge_0": {"direction": ["[0 1 1]", null, "[1 -1 0]"], "change_in_formation_energy_meV": [-168, 0, -16], "mean_distance_from_Si_to_its_1_nearest_O_Å": [1.613, 1.613, 1.613], "mean_distance_from_O_to_its_1_nearest_Si_Å": [1.613, 1.613, 1.613]}, "(+2/0)_above_the_valence_band_eV": [0.827, 0.928, 0.899]}}, "run_times": ["HSE06 relaxation and search for lower states of the perfect supercell, in the DFT code (256 atoms): 81 s on one H100.", "HSE06 relaxation and search for lower states, in the DFT code, 2 runs (256 atoms): 90 to 123 s each on one H100.", "HSE06 relaxations and searches for lower states under strain of the perfect supercell, in the DFT code, 7 runs (256 atoms): 134 to 281 s each on one H200.", "HSE06 relaxations and searches for lower states under strain, in the DFT code, 2 runs (256 atoms): 679 to 687 s each on one H100.", "r²SCAN relaxation and search for lower states of the perfect supercell, in the DFT code (256 atoms): 223 s on 32 vCPUs (AMD EPYC).", "r²SCAN relaxation, in the DFT code, 2 runs (256 atoms): 170 to 196 s each on 16 vCPUs (AMD EPYC).", "HSE06 relaxations and searches for lower states under strain of the perfect supercell, in the DFT code (256 atoms): 145 s on one H100.", "DD-r²SCAN relaxation and search for lower states of the perfect supercell, in the DFT code (256 atoms): 99 s on one H200.", "DD-r²SCAN relaxation and search for lower states, in the DFT code, 2 runs (256 atoms): 117 to 136 s each on one H100.", "r²SCAN relaxation and search for lower states, in the DFT code, 2 runs (256 atoms): 337 to 389 s each on 32 vCPUs (AMD EPYC, Intel Xeon)."]}